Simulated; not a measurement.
{"formula": "La3PdGa5O14", "space_group": "P321", "property": "elastic stiffness", "method": {"name": "r²SCAN, from the stresses under strains of about 1% with the atoms relaxed, at 0 K", "program": "dft", "known_error": "In our tests of r²SCAN on semiconductors and insulators without moments, the bulk modulus was typically 6% from the measured one (167 crystals), and the shear modulus 4%, mostly too high (57)."}, "notes": ["The constants are the independent ones, in Voigt's notation, with x along a and y in the plane of a and b.", "The first three moduli are a polycrystal's, as Hill's means of Reuss's and Voigt's bounds, and they give the sound speeds and the Debye temperature. The hydrostatic bulk modulus is a single crystal's, in the limit of zero pressure. The minimum conductivity is Cahill's estimate of what vibrations alone would carry in the same solid fully disordered, at high temperature, and isn't the crystal's.", "An elastically stable crystal can still have unstable vibrations.", "The remaining notes are on the crystal's structure and ground state.", "In our tests on compounds of Rh, Ir, Pd, Pt or Au with oxygen or a halogen, the gap in r²SCAN was typically 30 to 50% narrower than HSE06's, which may itself be too wide."], "structure": {"cell": {"a": 8.23, "c": 5.162}, "sites": [["La", "3e", 0.4221, 0, 0], ["Pd", "1a", 0, 0, 0], ["Ga", "2d", "1/3", "2/3", 0.4696], ["Ga", "3f", 0.7586, 0, 0.5], ["O", "2d", "1/3", "2/3", 0.8193], ["O", "6g", 0.0814, 0.2206, 0.7615], ["O", "6g", 0.1475, 0.6905, 0.305]], "relaxed_in": "r²SCAN", "starting_structure": "a guess, made by putting other elements into another crystal's structure, and relaxing or resizing it with learned potentials"}, "values": {"bulk_modulus_GPa": 142, "shear_modulus_GPa": 45.9, "young_modulus_GPa": 124, "poisson_ratio": 0.35, "elastically_stable": true, "elastic_constants_GPa": {"C11": 190, "C12": 114, "C13": 106, "C33": 256, "C44": 49.1, "C14": -10.0}, "density_g_per_cm3": 6.01, "hydrostatic_bulk_modulus_GPa": 141, "bulk_modulus_bounds_GPa": [141, 143], "shear_modulus_bounds_GPa": [43.9, 47.9], "universal_anisotropy_index": 0.48, "bulk_over_shear_modulus": 3.1, "young_moduli_along_x_y_z_GPa": [108, 108, 182], "linear_compressibilities_along_x_y_z_per_TPa": [2.71, 2.71, 1.66], "longitudinal_sound_speed_km_per_s": 5.82, "transverse_sound_speed_km_per_s": 2.76, "mean_sound_speed_km_per_s": 3.11, "debye_temperature_K": 392, "minimum_lattice_thermal_conductivity_W_per_m_K": 1.1}, "ground_state": {"method": "r²SCAN", "program": "dft", "energy_above_hull_meV_per_atom": 0, "magnetic_order": "none"}, "run_times": {"this_property": ["r²SCAN relaxation in a fixed cell for the elastic constants, 5 runs (23 atoms, 72 k-points): from 16 s (4 steps) to 38 s (6 steps) on 16 vCPUs (AMD EPYC), summing to 2.6 min."]}}